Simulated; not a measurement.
{"formula": "MnSbTe3", "space_group": "Pnma", "property": "magnetic ground state among collinear orders", "method": {"name": "r²SCAN+rVV10", "program": "dft", "known_error": "On metals of V to Ni other than oxides and halides in our tests, it told rightly whether a magnet has a net moment or is an antiferromagnet in 82 of 96, made strong magnets' net moments 14% too large on average, and gave moments to 13 of 22 that have no magnetic order. Its competing phases and elements may have used any of our builds. Put on one zero, their energies agreed within 0.13 meV per atom in nine of ten, but about one magnetic run in fifty ended in another state."}, "notes": ["The moments are spins alone, and a site's is that within a sphere whose radius is about 0.4 of its atom's shortest bond.", "A label such as Te1 counts that element's sites, in the structure's order.", "The values with spin–orbit coupling rest on a further run, with no atom moved and the spins started along c. All the others leave it out.", "The polarisation is averaged over about 0.1 eV.", "r²SCAN+rVV10 can give a metal moments that are too large, or that the real one lacks, and can choose the wrong order."], "caution": "Some of these results are doubtful; see the notes after them.", "values": {"magnetic_order": "ferromagnetic", "kind_of_order_is_decided_in_this_method": true, "net_moment_μB_per_formula_unit": 4.0, "magnetisation_T": 0.32, "site_moments_μB": {"Mn": 4.04, "Sb": 0.05, "Te1": -0.05, "Te2": -0.05, "Te3": -0.15}, "spin_polarisation_at_fermi_level_percent": 100, "whole_band_gap_of_the_insulating_spin_eV": 1.13, "with_spin_orbit": {"sizes_of_spin_moments_μB": {"Mn": 4.04}, "net_spin_moment_μB_per_formula_unit": 4.02}, "without_it_on_the_same_k_points": {"sizes_of_spin_moments_μB": {"Mn": 4.04}, "net_spin_moment_μB_per_formula_unit": 4.0}, "list_of_orders": [{"order": "parallel spins", "energy_meV_per_magnetic_atom": 0}, {"order": "spins opposed in none of the Mn–Mn pairs at 3.96 Å, none at 7.31 Å and half at 7.62 Å", "energy_meV_per_magnetic_atom": 38}, {"order": "spins opposed in all of the Mn–Mn pairs at 3.96 Å, all at 7.31 Å and all at 7.62 Å", "energy_meV_per_magnetic_atom": 46}, {"order": "spins opposed in all of the Mn–Mn pairs at 3.96 Å, none at 7.31 Å and half at 7.62 Å", "energy_meV_per_magnetic_atom": 62}]}, "structure": {"cell": {"a": 10.054, "b": 4.141, "c": 14.185}, "sites": [["Mn", "4c", 0.1572, 0.25, 0.0411], ["Sb", "4c", 0.0273, 0.25, 0.6478], ["Te", "4c", 0.1679, 0.25, 0.4706], ["Te", "4c", 0.2889, 0.25, 0.2115], ["Te", "4c", 0.4967, 0.25, 0.6126]], "relaxed_in": "r²SCAN+rVV10", "starting_structure": "a guess, made by putting other elements into a known structure and scaling its cell"}, "ground_state": {"method": "r²SCAN+rVV10", "program": "dft", "energy_above_hull_meV_per_atom": 25}, "notes_on_the_results": {"notes": ["By their coarse meshes of k-points, the list's energies can be several meV off.", "This is the lowest state found from 11 collinear starts. The list's distances and energies, per Mn, are from rougher runs with fewer k-points, on the structure relaxed from parallel spins. With the two compared states relaxed and with the full k-points, the best other state lies 33 meV per Mn higher. The list leaves out further states, from +71 up.", "It is a half-metal, with its gap in the minority spin."]}}